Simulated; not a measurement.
{"property": "structure and energy of a dislocation's core", "host": "BP", "host_structure": "zinc-blende", "dislocation": "90° Shockley partial", "burgers_vector": "1/6⟨112⟩, 1.85 Å long", "line": "⟨110⟩", "glide_plane": "{111}", "form": "glide set, with the single-period reconstruction", "series": "The 90° Shockley partial by host and by form, and the dislocations of BP.", "cell": "A periodic cell of 288 atoms, 6.4 Å long along the line, has two straight dislocations of opposite sign, joined by a ribbon of intrinsic stacking fault. Each lies 16 Å from the nearest other, and the cell was strained to cancel its mean stress, except along the line. The two cores are chemically unlike, and can carry opposite charges, which shifts each one's electrostatic potential.", "method": "Plane-wave PAW DFT, at 0 K, with no vibrations or spin–orbit coupling. Every run has a cutoff of 330 eV (the middle of its fade, and below the program's default for many elements) and Gaussian smearing of 0.01 eV. r²SCAN relaxed the structures, at its own lattice. The values in HSE06 and a dielectric-dependent r²SCAN hybrid (11.4% exact exchange, which is 1/ε∞ in r²SCAN) are single points on those. Each supercell's energy follows the DFT code's search for lower electronic states, magnetic ones included. Forces are under 0.005 eV/Å on a 1×1×2 k-mesh that is shifted by a quarter step. The final energies and bands are on Γ-centred meshes, of 1×1×6 in r²SCAN, and 1×1×4 in HSE06 and the dielectric-dependent r²SCAN hybrid.", "search": "Classical potentials, fitted to other crystals of this sort or to this one, relaxed 708 starts from elasticity, some after heating. DFT relaxed 3 of their low or well-known forms. The learned potential PET-MAD then relaxed 320 random leaps from the lowest, and DFT relaxed 1 of its other forms. Only neutral, stoichiometric cells of this period were tried.", "definition": "Energies are for each Å of one dislocation, as the mean of the two. The excess is over the same atoms in the perfect crystal, and depends on this cell. The core's energy is that less the array's anisotropic elastic energy and the fault's, such that a lone dipole of width d along x has 2 E_core + 2 K ln(d/b) + γd. So it depends on the choice of b as the core's radius. The excess volume is the cell's over the crystal's for the same atoms, at the crystal's length along the line. Forms are compared by the core's energy, with r²SCAN's elastic and fault energies in every method.", "known_errors": "This kind of calculation missed its check against measurements. Only 4 of 11 HSE06 level depths were within a factor of 1.5 (median error 61%), and those of partials in CdTe, ZnSe and GaN, which charge each other in these cells, were 680–850% too deep. r²SCAN matched 9 of 11 imaged forms, no better than guessing, missing AlN's edge and GaN's mixed core. Two spacings in CdTe were 1% and 11% too wide. Energies and bond lengths are unchecked. For the lowest forms of 12 partials and Lomer dislocations, a cell with 1.8 times the atoms changed the core's energy by 0.005 eV/Å (2%) on average, and the array's HSE06 gap by 0.05 eV (5%). Split and metallic cores can change several times as much. In 19 random cases, twice as many leaps from another seed found a lower form twice, by up to 0.015 eV/Å (4%), and once missed the first search's, by 0.07 eV/Å (12%). In 58 tests of r²SCAN, PBEsol and RPBE on small cells, these settings gave forces within 0.5% of those at 600 eV with the default cores.", "doubts": ["Some of these results are doubtful; see the notes after them."], "excess_energy_eV_per_ang": {"r²SCAN": 1.165, "HSE06": 1.208, "dielectric-dependent r²SCAN hybrid": 1.22}, "agreement": "They span 0.055 eV/Å, or 5% of their mean size.", "in_r²SCAN": {"core_energy_eV_per_ang": 0.43, "elastic_energy_eV_per_ang": 0.696, "prefactor_K_eV_per_ang": 0.336, "fault_energy_mJ_per_m2": 76, "excess_volume_ang3_per_ang": 0.7, "crystal": {"lattice_ang": {"a": 4.536}, "stiffness_GPa": {"C11": 362, "C12": 73, "C44": 198}}}, "forms": {"energy_over_r²SCAN's_lowest_form_eV_per_ang": {"glide set, with the double-period reconstruction": {"r²SCAN": 0.0, "HSE06": 0.0, "dielectric-dependent r²SCAN hybrid": 0.0}, "glide set, with the single-period reconstruction": {"r²SCAN": 0.093, "HSE06": 0.127, "dielectric-dependent r²SCAN hybrid": 0.118}}, "agreement": "No method puts another form more than 0.005 eV/Å below r²SCAN's lowest.", "starts_that_gave_no_form_of_their_own": {"glide set, unreconstructed": "It became like the form: glide set, with the single-period reconstruction."}}, "Kohn_Sham_levels": {"about": "In eV above the perfect crystal's valence edge, as the potential at the atoms farthest from the cores places it, and at the mesh's k-points. Each lowest_empty_level includes any fall that r²SCAN finds on a mesh with 3×3 points across the line, which catches valleys away from Γ. They include the shifts from the array's strain and its fault. Where has_gap is false, bands overlap or are partly filled. bands has up to four filled and four empty ones that reach into the gap (in a magnetic cell each is one spin's), each as its lowest and highest level, its filling, and at its end nearest mid-gap its shares within 2.3 bonds of the P core and the B core (where an even spread gives 0.11).", "r²SCAN": {"crystal's_gap": 1.42, "highest_filled_level": 0.05, "lowest_empty_level": 0.1, "has_gap": true}, "HSE06": {"crystal's_gap": 1.96, "highest_filled_level": 0.12, "lowest_empty_level": 0.18, "has_gap": true, "sum_of_the_moments'_sizes_muB": 1.32, "bands": [[-0.4, 0.12, 1.0, 0.04, 0.37], [-0.1, 0.07, 1.0, 0.05, 0.17], [0.18, 1.31, 0.0, 0.87, 0.0], [0.35, 0.82, 0.0, 0.01, 0.73], [0.82, 1.94, 0.0, 0.87, 0.0], [1.31, 2.05, 0.0, 0.86, 0.0]]}, "dielectric-dependent r²SCAN hybrid": {"crystal's_gap": 2.0, "highest_filled_level": 0.06, "lowest_empty_level": 0.28, "has_gap": true, "sum_of_the_moments'_sizes_muB": 0.96}}, "structure_in_r²SCAN": {"about": "z is along the line, and y normal to {111}. The atoms nearest to a core are given as element, x, y and z in Å from its middle, and Löwdin charge in e (less the cell's mean). Atoms count as bonded within 1.2 times the crystal's bond, and like ones that share no unlike neighbour within 1.22 times their covalent radii's sum and 1.4 bonds (1.5 if both lack a neighbour). A core is named after the element of most of its oddly bonded atoms.", "cell_ang": [[15.72, -15.78, -0.06], [17.56, 15.78, -0.09], [0.0, 0.0, 6.42]], "P core": {"period_ang": 3.21, "in_6.42_ang_of_line": {"rings_of_3_4_5_or_7_atoms": {"5": 2, "7": 6}, "atoms_without_their_four_usual_neighbours": {"P bonded to 3 B and 1 P": 4}}, "shortest_and_longest_bonds_ang": {"B–P": [1.91, 2.11], "P–P": [2.55, 2.55]}, "least_and_greatest_bond_angle_deg": [88, 140], "least_and_greatest_Voronoi_volume_percent_over_the_crystal's": [-6.4, 10.6], "electron's_potential_energy_around_it_over_the_far_atoms'_eV": -0.03, "atoms": ["P -1.01 -0.66 4.67 0.46", "P -1.01 -0.66 1.46 0.46", "P 1.21 -0.66 3.42 0.48", "P 1.21 -0.66 0.22 0.48", "B -1.83 0.11 6.31 -0.62", "B -1.83 0.11 3.11 -0.62", "B 2.01 0.11 1.78 -0.63", "B 2.01 0.11 4.99 -0.63", "P -1.45 2.06 6.41 0.59", "P -1.45 2.06 3.20 0.59", "P 1.61 2.06 1.67 0.60", "P 1.61 2.06 4.88 0.60", "B 0.57 2.66 0.05 -0.58", "B 0.57 2.66 3.26 -0.58", "B -1.21 -2.57 1.58 -0.68", "B -1.21 -2.57 4.79 -0.68", "B 1.43 -2.58 3.29 -0.68", "B 1.43 -2.58 0.08 -0.68", "P -0.36 -3.26 6.41 0.71", "P -0.36 -3.26 3.20 0.71", "B -2.37 2.76 4.81 -0.60", "B -2.37 2.76 1.61 -0.60"]}, "B core": {"period_ang": 3.21, "in_6.42_ang_of_line": {"rings_of_3_4_5_or_7_atoms": {"5": 2, "7": 6}, "atoms_without_their_four_usual_neighbours": {"B bonded to 1 B and 3 P": 4}}, "shortest_and_longest_bonds_ang": {"B–P": [1.9, 2.06], "B–B": [1.88, 1.88]}, "least_and_greatest_bond_angle_deg": [97, 134], "least_and_greatest_Voronoi_volume_percent_over_the_crystal's": [-7.8, 7.9], "electron's_potential_energy_around_it_over_the_far_atoms'_eV": 0.12, "atoms": ["B 0.78 0.33 4.34 -0.54", "B 0.78 0.33 1.13 -0.54", "B -0.97 0.32 0.43 -0.54", "B -0.97 0.32 3.64 -0.54", "P 1.63 -0.45 6.02 0.63", "P 1.63 -0.45 2.81 0.63", "P -1.82 -0.46 1.96 0.63", "P -1.82 -0.46 5.17 0.63", "P 1.19 2.22 1.43 0.67", "P 1.19 2.22 4.64 0.67", "P -1.38 2.21 3.29 0.67", "P -1.38 2.21 0.08 0.67", "B 1.41 -2.42 6.27 -0.60", "B 1.41 -2.42 3.07 -0.60", "B -1.57 -2.43 1.68 -0.60", "B -1.57 -2.43 4.89 -0.60", "B 0.37 2.93 6.28 -0.68", "B 0.37 2.94 3.07 -0.68", "P -0.55 -3.05 3.23 0.58", "P -0.55 -3.05 0.03 0.58", "B 3.58 0.13 6.18 -0.62", "B 3.58 0.13 2.97 -0.62", "B -2.28 2.85 1.67 -0.66", "B -2.28 2.85 4.88 -0.66"]}}, "notes_on_the_results": {"doubts": ["In r²SCAN this cell has little or no gap, so its energy and structure may depend on the few k-points along the line, and a hybrid's gap or moments there can be false.", "The DFT code warned of gap_may_close in HSE06 and the dielectric-dependent r²SCAN hybrid."]}, "run_times": ["r²SCAN relaxations of a clean dipole's atoms and cell, in the DFT code, 3 runs (288 atoms): 371 to 608 s each on 8 vCPUs (AMD EPYC).", "r²SCAN band edges of a clean dipole, in the DFT code, 2 runs (288 atoms): 25 to 28 s each on 16 vCPUs (AMD EPYC).", "r²SCAN band edges of a clean dipole, in the DFT code (288 atoms): 15 s on one H200.", "r²SCAN single point of a clean dipole, with a search for lower electronic states, in the DFT code (288 atoms): 134 s on 16 vCPUs (AMD EPYC).", "HSE06 single point of a clean dipole, with a search for lower electronic states, in the DFT code (288 atoms): 62 s on one H200.", "dielectric-dependent r²SCAN hybrid single point of a clean dipole, with a search for lower electronic states, in the DFT code (288 atoms): 37 s on one H100.", "r²SCAN relaxations of the stacking fault alone, in the DFT code (12 atoms): 21 s on 8 vCPUs (AMD EPYC).", "a search for other forms of the cores, with the learned potential PET-MAD, 2 runs (288 atoms): 431 to 526 s each on 16 vCPUs (AMD EPYC, Intel Xeon).", "r²SCAN single point of the perfect supercell, with a search for lower electronic states, in the DFT code (288 atoms): 88 s on 16 vCPUs (AMD EPYC).", "HSE06 single point of the perfect supercell, with a search for lower electronic states, in the DFT code (288 atoms): 17 s on one H200.", "dielectric-dependent r²SCAN hybrid single point of the perfect supercell, with a search for lower electronic states, in the DFT code (288 atoms): 36 s on one H100."]}